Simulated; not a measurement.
{"film": "amorphous InGaZnO₄ (cooled at 3 K/ps)", "defect": "one added F", "series": "Added F atoms in amorphous InGaZnO₄ (cooled at 3 K/ps), from site to site", "method": "Plane-wave PAW DFT in our DFT code, at the one k-point (¼, ¼, ¼) and at the film's own fixed lattice. r²SCAN found the structures, with the middle of a smooth cutoff at 330 eV in the searches and then at 540 eV. HSE06, DD-PBE0 and HISS are single points at those structures, at 510 eV. DD-PBE0 has 1/ε∞ = 0.275 of exact exchange, by the film's calculated ε∞, and HISS is a double range-separated hybrid. An even number of electrons was relaxed without spin, and then tested for a lower magnetic state in r²SCAN, but not in the hybrids. \"HSE06, relaxed\" is no single point, but has each structure converged again in HSE06. At each charge DFT relaxed starting structures about the site. Where a first round of those gave a form of the wanted sort, with an even number of electrons, a learned potential proposed more. The lowest form of that sort was taken, which needn't be the lowest in the cell. Where hops were searched, it then settled, step by step, into any lower minimum that it reaches with its charge kept, either over less than 0.2 eV or, if that minimum is no hop away, by a way no higher than its lowest hop. The film wasn't annealed about it. Only the ion F⁻ was searched, between the film's atoms or in the place of an O that it pushes out. The first starts lay within about 3.5 Å of the chosen O, and were followed wherever they relaxed to. A hop moves the defect by over 1.5 Å, or changes which anions are bonded to each other. It keeps its charge all the way, and in r²SCAN has a barrier back of at least 0.15 eV. Ways on which the charge leaves for a band weren't aimed at, and don't count. A move of under 2.5 Å counts only if the ion both loses a metal and gains one. Changing places with an O was hardly searched. A hop may only cross the void that it's in, and leaving that can take several times as much, so the lowest doesn't show how mobile it is. A hop's barrier is r²SCAN's highest saddle over the start, with no zero-point energy or correction for images. Where it has several, those within 0.1 eV of that one were tested too, and some lower ones, as where its prefactor is large. Its rate adds the waiting time over any of them that lengthens the wait by a quarter or more in some method. An untested one may still be the slowest. A rate is along that one way, and counts no time in any minimum but the start. A hop's end may fall further. A single hop may be undone, so these aren't the activation energies of diffusion. Climbing-image nudged elastic bands (NEBs) ran towards the likeliest neighbouring minima. A saddle was sought at each hump, and any that converged was relaxed down both sides, until saddles, or NEBs with no hump, joined the two ends, or a few rounds had run. The lowest hops found are given, with each sort of end in turn. Rates are from harmonic transition-state theory with quantum modes and no thermal expansion, times Skodje and Truhlar's tunnelling factor for a parabolic barrier. A prefactor is one saddle's rate divided by exp(−barrier/kT), so it includes the zero-point energy, which the barrier leaves out. Every method's rate has r²SCAN's prefactor, in which any other mode within 15 cm⁻¹ of zero counts as 15. The modes are the whole cell's, at the lower cutoff. Structures and charges are r²SCAN's. A way that was still unjoined after a few rounds of NEBs was dropped, unless those put it under every joined hop, in which case more were run. In, Ga and Zn count as bonded to O, F or N within 2.65, 2.35 and 2.5 Å, and to Cl within 0.35 more. Two anions are bonded within 2.1 Å, or 2.3 with Cl. A metal's count of O leaves out an added O₂. Its bond to O is broken or made if it passes that length by 0.15 Å on both sides.", "film's_making": "The film is modelled by 8 cubic, periodic and stoichiometric cells of 168 atoms, with no surface and no hydrogen of their own. A learned potential cooled each from a melt, at 3 K/ps from 1,900 to 700 K, at no pressure. r²SCAN relaxed the cells to zero pressure, though a cube keeps a shear stress of about 1 GPa, and aged them: it put a vacancy (neutral, and +2) or a proton at each O, or a hydride beside each metal atom, relaxed, undid that and relaxed again, and kept any form that was over 0.04 eV lower with no O–O or metal–metal bond. A wider search can still find lower ones. A sputtered or ALD film isn't made so, and its structure may differ.", "known_errors": "At 14 sites of seven such defects in two compositions, r²SCAN's search was repeated with about twice the starts and paths. Two, of F and Cl in an O's place, found lower starts and hadn't ended. Of the others' 14 lowest barriers, eight stayed within 0.05 eV, and six fell, by 3 to 23%, so a lower hop is often missed. Converged again in cells four times as large, in r²SCAN at the lower cutoff, 13 barriers moved by 0.06 eV (root mean square; 4% of their mean), and one of them by about 20%. Another, which moves 26 atoms, didn't converge there. At the same structures, 94 r²SCAN barriers, none of them O₂'s, differed in VASP by 0.05 eV (root mean square; 4% of their mean), and the oxide ion's by 9%. Against the RPA at the same structures, 131 barriers of F, Cl, N₂ and the oxide ion differed by 8% in r²SCAN, 4% in HSE06, 5% in DD-PBE0 and 14% in HISS (root mean squares, over their mean of 1.3 eV). These defects' prefactors weren't tested, and nor was the harmonic approximation.", "lab_check": "We know of no measured barrier or rate that is surely this defect's, so these values are unchecked.", "cell": {"atoms": "In24 Ga24 Zn24 O96", "side_Å": 12.9, "film's_density_g/cm³": 5.88}, "site": "cell 6, site 88, an O that was chosen at random, apart from its cell's others", "charges": [{"charge": "−1", "start": {"it_is": "a fluoride ion", "its_anions": [{"atom": "F", "its_metals_(and_how_many_O_each_has)": "Ga at 1.93 Å (4 O), Zn at 2.12 Å (4 O), Zn at 2.23 Å (4 O)", "Bader_charge_e": -0.8}]}, "search": "21 relaxations at neighbouring places, 25 NEBs and 21 saddles, some of which may be the same", "hops": [{"hop": "F moves to another place", "its_move_Å": 2.65, "its_metals": {"kept": "none", "lost": "GaZn2", "gained": "InGaZn"}, "saddles_on_the_way": 2, "film's_change": {"furthest_move": "F by 2.65 Å", "move_over_0.5_Å": "1 F, 4 O and 1 In", "bonds_broken": "1 In–O, 2 Ga–O and 2 Zn–O", "bonds_made": "1 In–O and 1 Zn–O"}, "saddle": {"its_unstable_mode_moves_most": "F", "its_anions": [{"atom": "F", "its_metals_(and_how_many_O_each_has)": "Ga at 2.01 Å (4 O), Ga at 2.31 Å (4 O)", "Bader_charge_e": -0.81}], "atoms_within_3.5_Å_of_the_moving_F_xyz": "F 0.00 0.00 0.00; Ga -1.97 -0.19 -0.31; Ga 0.29 0.98 -2.07; O -1.38 1.41 -1.37; O -1.58 -1.71 -1.41; O -2.14 -1.29 1.26; O 1.47 -2.50 -0.47; O 1.25 -0.55 -2.63; Zn -1.45 2.61 0.15; O 1.88 -0.92 2.37; O 1.63 2.20 -1.63; Zn 0.18 -2.06 2.44; Zn 2.58 1.92 0.02; In 2.87 -1.46 0.62; Zn -1.74 0.29 2.76; In 0.31 -2.42 -2.24; O -2.45 1.72 1.71; O 3.39 0.11 -0.66", "imaginary_wavenumber_cm⁻¹": 87}, "end": {"it_is": "a fluoride ion", "its_anions": [{"atom": "F", "its_metals_(and_how_many_O_each_has)": "Ga at 2.00 Å (4 O), Zn at 2.25 Å (4 O), In at 2.54 Å (5 O)", "Bader_charge_e": -0.81}]}, "end_over_the_start_eV": {"r²SCAN": 0.12, "HSE06": 0.13, "DD-PBE0": 0.13, "HISS": 0.1, "HSE06, relaxed": 0.12}, "barrier_eV": {"r²SCAN": 0.31, "HSE06": 0.33, "DD-PBE0": 0.34, "HISS": 0.36, "HSE06, relaxed": 0.33}, "barrier's_range_across_methods": {"eV": 0.05, "percent_of_their_mean": 15}, "zero-point_change_eV": -0.02, "rates": {"100 °C": {"prefactor_THz": 14.0, "log10_of_the_rate_per_second": {"r²SCAN": 8.9, "HSE06": 8.6, "DD-PBE0": 8.5, "HISS": 8.2, "HSE06, relaxed": 8.7}, "range_in_decades": 0.7}, "250 °C": {"prefactor_THz": 13.0, "log10_of_the_rate_per_second": {"r²SCAN": 10.1, "HSE06": 9.9, "DD-PBE0": 9.8, "HISS": 9.6, "HSE06, relaxed": 9.9}, "range_in_decades": 0.5}, "400 °C": {"prefactor_THz": 13.0, "log10_of_the_rate_per_second": {"r²SCAN": 10.8, "HSE06": 10.6, "DD-PBE0": 10.5, "HISS": 10.4, "HSE06, relaxed": 10.6}, "range_in_decades": 0.4}}}, {"hop": "F moves to another place", "its_move_Å": 3.46, "its_metals": {"kept": "Zn", "lost": "GaZn", "gained": "InZn"}, "saddles_on_the_way": 1, "film's_change": {"furthest_move": "F by 3.46 Å", "move_over_0.5_Å": "1 F, 4 O, 1 Zn and 1 In", "bonds_broken": "1 In–O, 1 Ga–O and 4 Zn–O", "bonds_made": "1 In–O, 1 Ga–O and 2 Zn–O"}, "saddle": {"its_unstable_mode_moves_most": "F", "its_anions": [{"atom": "F", "its_metals_(and_how_many_O_each_has)": "Zn at 1.95 Å (3 O), In at 2.29 Å (5 O), Zn at 2.46 Å (4 O)", "Bader_charge_e": -0.81}], "atoms_within_3.5_Å_of_the_moving_F_xyz": "F 0.00 0.00 0.00; Zn 1.83 -0.43 -0.52; In -2.26 -0.17 -0.33; Zn -0.31 2.44 0.17; Zn -0.55 0.80 2.32; O 0.97 1.80 1.53; O -1.38 0.55 -2.10; O -1.91 1.42 1.01; O 1.06 -1.95 -1.43; O -0.31 -1.11 2.53; O 2.47 -1.12 1.27; O -1.75 -2.11 -1.23; In -0.64 -1.38 -2.81; Ga 1.23 -2.08 2.18; Zn -0.27 -3.29 -0.41; O 3.19 0.99 -0.59", "imaginary_wavenumber_cm⁻¹": 83}, "end": {"it_is": "a fluoride ion", "its_anions": [{"atom": "F", "its_metals_(and_how_many_O_each_has)": "Zn at 2.09 Å (4 O), Zn at 2.19 Å (4 O), In at 2.22 Å (5 O)", "Bader_charge_e": -0.81}]}, "end_over_the_start_eV": {"r²SCAN": 0.26, "HSE06": 0.34, "DD-PBE0": 0.33, "HISS": 0.27, "HSE06, relaxed": 0.34}, "barrier_eV": {"r²SCAN": 1.02, "HSE06": 0.99, "DD-PBE0": 0.97, "HISS": 0.87, "HSE06, relaxed": 0.99}, "barrier's_range_across_methods": {"eV": 0.15, "percent_of_their_mean": 16}, "zero-point_change_eV": 0.03, "rates": {"100 °C": {"prefactor_THz": 28.0, "log10_of_the_rate_per_second": {"r²SCAN": -0.3, "HSE06": 0.0, "DD-PBE0": 0.3, "HISS": 1.7, "HSE06, relaxed": 0.1}, "range_in_decades": 2.1}, "250 °C": {"prefactor_THz": 36.0, "log10_of_the_rate_per_second": {"r²SCAN": 3.7, "HSE06": 4.0, "DD-PBE0": 4.2, "HISS": 5.2, "HSE06, relaxed": 4.0}, "range_in_decades": 1.5}, "400 °C": {"prefactor_THz": 41.0, "log10_of_the_rate_per_second": {"r²SCAN": 6.0, "HSE06": 6.2, "DD-PBE0": 6.3, "HISS": 7.1, "HSE06, relaxed": 6.2}, "range_in_decades": 1.1}}}], "barriers_of_the_other_hops_that_were_found,_in_r²SCAN_at_the_lower_cutoff_eV": [1.07, 1.53, 1.73, 2.02], "notes": ["r²SCAN's search also met a minimum 0.28 eV under the start, with the defect 4.9 Å away and 5 of the atoms moved by over 0.5 Å."]}], "note_on_the_runs": "A run of rough relaxations has up to four, with the time of all and the steps of the longest.", "run_times": ["rough r²SCAN relaxations of a search, in our DFT code, 6 runs (169 atoms): 548 to 1,461 s each on 4 vCPUs (AMD EPYC, Intel Xeon).", "rough r²SCAN bands, with their saddles and descents, in our DFT code, 25 runs (169 atoms): 191 to 10,229 s each on 4 vCPUs (AMD EPYC, Intel Xeon).", "r²SCAN saddle search and single point, in our DFT code, 2 runs (169 atoms): 272 to 378 s each on 8 vCPUs (AMD EPYC).", "single points in HSE06, DD-PBE0, HISS, with the search for lower states, in our DFT code, 4 runs (169 atoms): 45 to 80 s each on one H100.", "HSE06 saddle search and single point, in our DFT code, 2 runs (169 atoms): 31 to 50 s each on one H100.", "r²SCAN relaxation and single point, in our DFT code, 2 runs (169 atoms): 233 to 239 s each on 8 vCPUs (AMD EPYC).", "HSE06 relaxation and single point, in our DFT code, 2 runs (169 atoms): 22 to 28 s each on one H100.", "the whole cell's rough r²SCAN force constants, by finite differences, in our DFT code, 3 runs (169 atoms): 215 to 227 s each on one H100."]}